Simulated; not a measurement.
{"formula": "LaMo2O7F", "space_group": "P2/c", "property": "orbital make-up of the electronic states", "method": {"name": "r²SCAN, with Löwdin's projections of the states", "program": "our DFT code", "known_error": "In our tests on 61 crystals, our DFT code and VASP agreed within 0.05 eV on a centre and 1 point on a share nine times in ten, but another choice of orbitals often changes a share by 10 to 60% of itself, and typically moves a centre by 0.1 eV, or by 0.3 for an early metal's d and 0.7 for a metal's p."}, "notes": ["Our DFT code projects the states on free atoms' orbitals, made orthogonal by Löwdin's method, and our own script averages over energy, so counts and shares are approximate.", "A shell's centre is the mean energy of the middle 80% of its filled states, over all its element's atoms, and its marks are the means around their 10% and 90% points. Its count includes its share of the bonds, so a formally empty shell has one too.", "What a shell has below the lowest energy that is counted, as in the 2s bands of N, O and F, is left out, so its count can be short.", "Energies are from the valence-band top, and states are counted down to −12 eV. A shell may have gaps between its marks, so its centre is a mean and needn't be a level. Weight in a distant band can pull a mark far out, and the centre too.", "The shares of the highest filled and the lowest empty state are means over any states that are degenerate with them. Those within 0.3 eV can differ, since a flatter band nearby can outweigh that state.", "The rest of the states lies in shells that aren't named, such as most elements' outer s, or in no orbital, as between the atoms. Most metals' empty p shells aren't projected on, so their neighbours' counts and shares take in part of that weight.", "The d shell of La is wide enough to take in part of the neighbours' states, so its weight in the filled states can be too high.", "The f shell of La is empty in the free atom, so its count is mixed in from other states, and its weight in the filled states depends much on the projection.", "The remaining notes are on the crystal's structure and ground state.", "In a wide-gap oxide of Ti, V, Nb, Ta, Mo or W, the gap in r²SCAN is typically 0 to 15% below the measured edge of absorption, by our tests."], "structure": {"cell": {"a": 4.573, "b": 6.913, "c": 11.458, "beta": 90.78}, "sites": [["La", "2e", 0, 0.1849, 0.25], ["Mo", "4g", 0.1067, 0.3465, 0.5965], ["O", "2e", 0, 0.5562, 0.25], ["O", "4g", 0.0033, 0.3578, 0.4375], ["O", "4g", 0.0199, 0.106, 0.6252], ["O", "4g", 0.4774, 0.3561, 0.6002], ["F", "2f", 0.5, 0.1943, 0.25]], "relaxed_in": "r²SCAN", "starting_structure": "a guess, made by putting other elements into another crystal's structure, and relaxing or resizing it with learned potentials"}, "values": {"filled_shells": {"La 5d": {"electrons_per_atom": 0.9, "centre_eV": -2.81, "lower_mark_eV": -4.5, "upper_mark_eV": -0.8}, "La 4f": {"electrons_per_atom": 0.2, "centre_eV": -1.97, "lower_mark_eV": -3.5, "upper_mark_eV": -0.4}, "Mo 4d": {"electrons_per_atom": 3.4, "centre_eV": -3.55, "lower_mark_eV": -4.7, "upper_mark_eV": -2.2}, "O 2p": {"electrons_per_atom": 4.7, "centre_eV": -1.84, "lower_mark_eV": -4.2, "upper_mark_eV": -0.3}, "F 2p": {"electrons_per_atom": 5.4, "centre_eV": -2.6, "lower_mark_eV": -3.5, "upper_mark_eV": -2.1}}, "shares_within_0.3_eV_of_the_valence_band_top_percent": {"O 2p": 97, "the rest": 2}, "shares_within_0.3_eV_of_the_conduction_band_bottom_percent": {"Mo 4d": 64, "O 2p": 24, "La 5d": 4, "La 4f": 2, "the rest": 6}, "shares_of_the_highest_filled_state_percent": {"O 2p": 96, "La 4f": 1, "the rest": 3}, "shares_of_the_lowest_empty_state_percent": {"Mo 4d": 69, "O 2p": 19, "La 5d": 7, "the rest": 3}}, "ground_state": {"method": "r²SCAN", "program": "our DFT code", "energy_above_hull_meV_per_atom": 30, "magnetic_order": "none"}, "run_times": {"this_property": ["Our DFT code, r²SCAN single point with density of states (22 atoms, 72 k-points, 480-point k-mesh for the density of states): 52 s on 16 vCPUs (AMD EPYC)."]}}